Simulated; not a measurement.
{"formula": "Ge2OBr2", "space_group": "C2/m", "property": "band gap", "method": {"name": "HSE06, without phonons or spin–orbit coupling, but for the values that name the coupling", "program": "dft", "known_error": "In our tests on 31 oxides and halides of Zn, Cd, Ga, In, Ge, Sn or Sb, HSE06's gap was nearly always narrower than the measured one, by 0.55 eV on average."}, "notes": ["HSE06's band edges were sought on its k-mesh, at points where the ground state's bands lie at or near their edges, and where its own levels pointed to a narrower gap. So a place that symmetry doesn't fix is usually taken from those bands, and is only rough.", "Coordinates of k are in the reciprocal axes of the conventional cell."], "caution": "The crystal's structure or ground state is in some doubt; see the notes after the results.", "structure": {"cell": {"a": 10.388, "b": 9.72, "c": 5.802, "beta": 110.25}, "sites": [["Ge", "4g", 0, 0.1535, 0], ["Ge", "4i", 0.2623, 0, 0.4764], ["O", "4i", 0.1001, 0, 0.1905], ["Br", "8j", 0.1779, 0.1818, 0.7064]], "relaxed_in": "r²SCAN+rVV10", "starting_structure": "a guess, made by putting other elements into a structure that a learned potential had relaxed, and scaling its cell"}, "values": {"band_gap_eV": 3.39, "gap_type": "indirect", "valence_top_at": "Γ", "conduction_bottom_at": "near k = (0.41, 0, 0.24)", "least_direct_gap_eV": 3.46, "least_direct_gap_at": "Γ", "band_gap_with_spin_orbit_eV": 3.37}, "ground_state": {"method": "r²SCAN+rVV10", "program": "dft", "energy_above_hull_meV_per_atom": 112, "band_gap_eV": 2.82, "magnetic_order": "none"}, "notes_on_the_results": {"notes": ["The gap with spin–orbit coupling is HSE06's, less the 0.02 eV that the coupling takes from the gap in r²SCAN on this structure.", "The remaining notes are on the crystal's structure and ground state.", "Started from a learned potential's guess instead, DFT relaxes the crystal into another form, with space group C2/m and 28.46 Å³ per atom, which is 6 meV per atom lower, and which the energy above the hull doesn't count."]}, "run_times": {"this_property": ["HSE06 single point with band energies (10 atoms, 36 k-points, bands at 10 k-points): 34 s on 16 vCPUs (Intel Xeon).", "r²SCAN single point, 2 runs (10 atoms): 5 s (36 k-points) and 12 s (144 k-points) on 4 vCPUs (Intel Xeon).", "r²SCAN single point with band energies (10 atoms, 36 k-points, bands at 88 k-points): 6 s on 16 vCPUs (Intel Xeon).", "r²SCAN single point with band energies, 3 runs (10 atoms, 36 k-points): from 10 s (bands at 17 k-points) to 14 s (bands at 51 k-points) on 4 vCPUs (Intel Xeon), summing to 36 s.", "r²SCAN+SOC single point with band energies (10 atoms, 36 k-points, with a search for the band edges over many further k-points): 11 s on 16 vCPUs (Intel Xeon).", "Together these used 17 vCPU-minutes.", "Of these, the runs added for a study of the band edges with spin–orbit coupling (methods run: r²SCAN, r²SCAN+SOC) used 8.1 vCPU-minutes.", "A calculation may also rest on runs that weren't added for it."]}}